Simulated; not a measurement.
{"property": "how strain changes a point defect's energies", "host": "silicon", "formula": "Si", "defect": "S on a site of Si paired with an interstitial N", "symbol": "S_Si–N_i", "method": "Plane-wave PAW DFT, in a supercell of 256 sites with one k-point away from Γ, Gaussian smearing of 0.01 eV and no symmetry, at 0 K and without vibrations, dispersion or spin–orbit coupling. Each charge starts from its own lowest site, structure and spin, which a search of many sites, rebonded shapes and random moves had found in r²SCAN and HSE06, without strain and with an older build. HSE06 relaxed the atoms to 0.005 eV/Å without strain, and to 0.01 at each strain of the series. DD-r²SCAN and r²SCAN each moved the atoms again, without strain. Each method has its own lattice and elastic constants, and its cutoff's middle is 510 eV in HSE06, 570 eV in DD-r²SCAN and 570 eV in r²SCAN. DD-r²SCAN is a dielectric-dependent global hybrid on r²SCAN, whose 8.5% of exact exchange is the inverse of r²SCAN's optical permittivity. G₀W₀ gives only the slope of the host's gap, on r²SCAN's orbitals and lattice and among 6×6×6 k-points, and warned that its gap or screening isn't converged. Each relaxed cell was searched for lower electronic states, with an open shell's net spin held. A strained one starts from the unstrained structure and magnetic order, so another form may come lower under strain. Dipoles come from the stress less the perfect supercell's, averaged over the defect's own symmetry. Charged formation energies have Kumagai and Oba's correction, with r²SCAN's static permittivity and its slope in the strain. Their dipoles take the band edge's own slope, in place of the program's estimated offset.", "known_error": "Against measurements, and as a share of their mean size, HSE06 missed the volumes of 12 dopants in Si, Ge, GaAs and diamond by 20% on average, the pressure shifts of 16 levels in Si, Ge, GaAs and InP by 19%, and the traceless dipoles of 6 defects in Si and diamond by 26%, with every clear sign right. Most of those levels' shifts are largely the band's own. No other host was checked, and so no oxide or nitride.", "definitions": "Strain and stress are positive in tension. The conventional cell's a lies along x and its b in the plane of x and y, and tensors are listed as xx, yy, zz, yz, xz and xy. The elastic dipole is minus the formation energy's slope in the strain, with the atoms' chemical potentials fixed. The relaxation volume is that energy's slope in the pressure, where 1 Å³ is 6.24 meV/GPa. It's the crystal's change of volume at a fixed number of sites. An atom's listed neighbours are only its nearest, and may leave out bonds that are over about a tenth longer. A charged defect's values depend on where its electrons go, and have the Fermi level tied to the valence band's top unless they name the conduction band. Where a strain splits either edge, dipoles and slopes take its mean, while the series takes the highest valence state and the lowest conduction one. Under biaxial strain the crystal is a film on the named plane with a free face, and under uniaxial stress a bar along the named direction with free sides, both by linear elasticity. Slopes are for the printed orientation under each equivalent plane or direction. The series takes at each sign the one that lowers the energy most, as if the defect could turn. Each charge is oriented and turned by itself, so the difference of two charges' printed slopes needn't be a level's.", "notes": [], "host_crystal": {"space_group": "Fd-3m", "a_b_c_Å": {"HSE06": [5.439, 5.439, 5.439], "DD-r²SCAN": [5.438, 5.438, 5.438], "r²SCAN": [5.444, 5.444, 5.444]}, "volume_per_atom_Å3": {"HSE06": 20.11, "DD-r²SCAN": 20.1, "r²SCAN": 20.17}, "bulk_modulus_GPa": {"HSE06": 98, "DD-r²SCAN": 99, "r²SCAN": 97}, "elastic_constants_in_HSE06_GPa": {"C11": 169, "C12": 63, "C44": 81}, "band_gap_eV": {"HSE06": 1.14, "DD-r²SCAN": 1.13, "r²SCAN": 0.77}, "gap_under_pressure_meV_per_GPa": {"HSE06": -17.8, "DD-r²SCAN": -17.0, "r²SCAN": -17.7, "G₀W₀": -15.4}, "dipole_to_add_per_unit_charge_for_the_conduction_band_in_HSE06_eV": [-1.7, -1.7, -1.7, 0.0, 0.0, 0.0]}, "states": [{"charge": 1, "net_spin_μB": 0, "structure_in_HSE06": {"point_group_within_0.04_Å": "m", "in_words": "One N lies between the sites, with 3 Si at 1.71 to 1.76 Å. One S has 3 Si at 2.29 to 2.32 Å, and lies 0.22 Å from a site of Si, which in the perfect crystal has 4 neighbours at a mean 2.35 Å. The host's other largest moves are Si by 0.63 Å, Si by 0.55 Å and Si by 0.32 Å.", "nearest_atoms_Å": ["S 1.56 1.56 -0.62", "N -1.56 -1.56 0.62", "Si -2.72 -2.72 1.14", "Si -1.06 -1.06 -0.95", "Si -0.36 -0.36 1.06", "Si 2.84 2.84 0.79", "Si 2.82 0.11 -1.92", "Si 0.11 2.82 -1.92"]}, "elastic_dipole_eV": {"HSE06": [4.1, 4.1, 11.0, -7.0, -7.0, 2.9], "DD-r²SCAN": [4.2, 4.2, 11.2, -7.0, -7.0, 3.0], "r²SCAN": [4.2, 4.2, 11.1, -6.9, -6.9, 2.9]}, "relaxation_volume_Å3": {"HSE06": 10.5, "DD-r²SCAN": 10.6, "r²SCAN": 10.7}, "relaxation_volume_with_the_Fermi_level_at_the_conduction_band_Å3": {"HSE06": 7.7, "DD-r²SCAN": 7.9, "r²SCAN": 7.9}, "slopes_of_the_formation_energy": {"meV_per_%_of_biaxial_strain": {"(0 0 1)": {"HSE06": -1, "DD-r²SCAN": -2, "r²SCAN": -3}, "(0 1 0), (1 0 0)": {"HSE06": -121, "DD-r²SCAN": -123, "r²SCAN": -122}}, "meV_per_%_of_strain_under_uniaxial_stress": {"[1 1 0]": {"HSE06": -32, "DD-r²SCAN": -33, "r²SCAN": -33}, "[1 -1 0]": {"HSE06": 30, "DD-r²SCAN": 31, "r²SCAN": 30}, "[1 0 -1], [0 1 -1]": {"HSE06": -131, "DD-r²SCAN": -133, "r²SCAN": -130}, "[0 1 1], [1 0 1]": {"HSE06": 18, "DD-r²SCAN": 17, "r²SCAN": 16}}}}, {"charge": 0, "net_spin_μB": 1, "structure_in_HSE06": {"point_group_within_0.04_Å": "m", "in_words": "One N lies between the sites, with 3 Si at 1.71 to 1.77 Å. One S has 3 Si at 2.30 to 2.34 Å, and lies 0.27 Å from a site of Si, which in the perfect crystal has 4 neighbours at a mean 2.35 Å. The host's other largest moves are Si by 0.61 Å, Si by 0.56 Å and Si by 0.31 Å.", "nearest_atoms_Å": ["S 1.58 1.58 -0.63", "N -1.58 -1.58 0.63", "Si -2.73 -2.73 1.15", "Si -1.07 -1.07 -0.95", "Si -0.36 -0.36 1.06", "Si 2.83 2.83 0.84", "Si 2.81 0.06 -1.92", "Si 0.06 2.81 -1.92"]}, "elastic_dipole_eV": {"HSE06": [3.4, 3.4, 10.6, -5.3, -5.3, 1.1], "DD-r²SCAN": [3.6, 3.6, 10.9, -5.3, -5.3, 1.1], "r²SCAN": [3.5, 3.5, 10.6, -5.2, -5.2, 1.1]}, "relaxation_volume_Å3": {"HSE06": 9.5, "DD-r²SCAN": 9.8, "r²SCAN": 9.7}, "slopes_of_the_formation_energy": {"meV_per_%_of_biaxial_strain": {"(0 0 1)": {"HSE06": 10, "DD-r²SCAN": 8, "r²SCAN": 8}, "(0 1 0), (1 0 0)": {"HSE06": -115, "DD-r²SCAN": -118, "r²SCAN": -115}}, "meV_per_%_of_strain_under_uniaxial_stress": {"[1 1 0]": {"HSE06": -7, "DD-r²SCAN": -8, "r²SCAN": -8}, "[1 -1 0]": {"HSE06": 16, "DD-r²SCAN": 16, "r²SCAN": 15}, "[1 0 -1], [0 1 -1]": {"HSE06": -110, "DD-r²SCAN": -112, "r²SCAN": -110}, "[0 1 1], [1 0 1]": {"HSE06": 3, "DD-r²SCAN": 1, "r²SCAN": 1}}}}], "levels": [{"transition": "(+1/0)", "above_the_valence_band_eV": {"HSE06": 1.1, "DD-r²SCAN": 1.01, "r²SCAN": 0.76}, "growth_of_its_distance_from_the_valence_band_meV_per_GPa": {"HSE06": -6, "DD-r²SCAN": -5, "r²SCAN": -7}, "growth_of_its_distance_from_the_conduction_band_meV_per_GPa": {"HSE06": -12, "DD-r²SCAN": -12, "r²SCAN": -11}}], "agreement_of_the_methods": "Each of the defect's volumes and slopes has 3 methods. Of the 15 that aren't close to zero, they agree on every sign, and their range is a median 3% of the largest size. They agree on the order of the charges' volumes.", "series_in_HSE06": {"hydrostatic_pressure": {"volume_change_%": [-1.5, 0.0, 1.5], "pressure_GPa": [1.52, 0.0, -1.42], "band_gap_eV": [1.109, 1.136, 1.162], "charge_+1": {"change_in_formation_energy_meV": [96, 0, -97], "the_same_at_the_conduction_band_meV": [69, 0, -71], "mean_distance_from_N_to_its_3_nearest_Si_Å": [1.731, 1.734, 1.737], "mean_distance_from_S_to_its_3_nearest_Si_Å": [2.299, 2.31, 2.321]}, "charge_0": {"change_in_formation_energy_meV": [86, 0, -89], "mean_distance_from_N_to_its_3_nearest_Si_Å": [1.733, 1.736, 1.739], "mean_distance_from_S_to_its_3_nearest_Si_Å": [2.313, 2.326, 2.338]}, "(+1/0)_above_the_valence_band_eV": [1.089, 1.1, 1.108]}, "biaxial_strain_on_(0 0 1)_unless_another_is_named": {"strain_%": [-2.0, -1.0, 0.0, 1.0, 2.0], "stress_GPa": [-3.92, -1.9, 0.0, 1.8, 3.49], "volume_change_per_unit_strain": 1.26, "band_gap_eV": [0.89, 1.015, 1.136, 0.965, 0.8], "rise_of_the_valence_top_beyond_its_mean_slope_meV": [97, 46, 0, 86, 169], "what_spin–orbit_coupling_would_add_to_that_rise_meV": [0, 0, 0, -14, -15], "charge_+1": {"plane": ["(0 0 1)", "(0 0 1)", null, "(0 1 0)", "(0 1 0)"], "change_in_formation_energy_meV": [86, 44, 0, -41, -96], "the_same_at_the_conduction_band_meV": [-160, -77, 0, -212, -432], "mean_distance_from_N_to_its_3_nearest_Si_Å": [1.727, 1.731, 1.734, 1.736, 1.738], "mean_distance_from_S_to_its_3_nearest_Si_Å": [2.289, 2.3, 2.31, 2.319, 2.328]}, "charge_0": {"plane": ["(0 0 1)", "(0 0 1)", null, "(0 1 0)", "(0 1 0)"], "change_in_formation_energy_meV": [-91, -33, 0, -146, -332], "mean_distance_from_N_to_its_3_nearest_Si_Å": [1.73, 1.733, 1.736, 1.738, 1.74], "mean_distance_from_S_to_its_3_nearest_Si_Å": [2.295, 2.309, 2.326, 2.331, 2.338]}, "(+1/0)_above_the_valence_band_eV": [0.922, 1.023, 1.1, 0.995, 0.864], "notes": ["At -2%, -1%, +1% and +2%, (+1/0) lies in the conduction band, so the charge 0 isn't stable in the gap there, though the supercell holds it."]}, "uniaxial_stress_along_[1 1 0]_unless_another_is_named": {"strain_%": [-1.0, 0.0, 1.0], "stress_GPa": [-1.76, 0.0, 1.7], "volume_change_per_unit_strain": 0.59, "band_gap_eV": [1.027, 1.136, 1.048], "rise_of_the_valence_top_beyond_its_mean_slope_meV": [74, 0, 40], "what_spin–orbit_coupling_would_add_to_that_rise_meV": [-13, 0, -5], "charge_+1": {"direction": ["[1 -1 0]", null, "[1 0 -1]"], "change_in_formation_energy_meV": [42, 0, -96], "the_same_at_the_conduction_band_meV": [-67, 0, -184], "mean_distance_from_N_to_its_3_nearest_Si_Å": [1.734, 1.734, 1.735], "mean_distance_from_S_to_its_3_nearest_Si_Å": [2.303, 2.31, 2.311]}, "charge_0": {"direction": ["[1 -1 0]", null, "[1 0 -1]"], "change_in_formation_energy_meV": [-35, 0, -116], "mean_distance_from_N_to_its_3_nearest_Si_Å": [1.736, 1.736, 1.737], "mean_distance_from_S_to_its_3_nearest_Si_Å": [2.314, 2.326, 2.327]}, "(+1/0)_above_the_valence_band_eV": [1.023, 1.1, 1.08], "notes": ["At +1%, (+1/0) lies in the conduction band, so the charge 0 isn't stable in the gap there, though the supercell holds it."]}}, "run_times": ["HSE06 relaxation and search for lower states of the perfect supercell, in the DFT code (256 atoms): 48 s on one H200.", "HSE06 relaxation and search for lower states, in the DFT code, 2 runs (257 atoms): 57 to 66 s each on one H100.", "HSE06 relaxations and searches for lower states under strain of the perfect supercell, in the DFT code, 5 runs (256 atoms): 78 to 147 s each on one H200.", "HSE06 relaxations and searches for lower states under strain, in the DFT code, 2 runs (257 atoms): 403 to 444 s each on one H100.", "DD-r²SCAN relaxation and search for lower states of the perfect supercell, in the DFT code (256 atoms): 62 s on one H200.", "DD-r²SCAN relaxation and search for lower states, in the DFT code, 2 runs (257 atoms): 69 to 129 s each on one H100.", "r²SCAN relaxation and search for lower states of the perfect supercell, in the DFT code (256 atoms): 229 s on 16 vCPUs (AMD EPYC).", "r²SCAN relaxation and search for lower states, in the DFT code, 2 runs (257 atoms): 402 to 1,442 s each on 16 vCPUs (AMD EPYC 9755)."]}